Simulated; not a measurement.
{"series": "Single impacts of Ar at 75 eV on bare Si(100), with buckled dimers (p(2×2)), along the normal", "what_changes": "the aim", "about": "These values are gathered from the members' own records, and the series may have further members that aren't given here. A pair of members is compared in the methods that have both. The methods disagree on it if two put it in opposite orders, each by more than any stated margin, and it's otherwise too close to tell if one is within that margin. Signs are counted likewise. A percentage is null where the mean size is within the margin. Agreement between methods doesn't show that they're right.", "quantities": [{"quantity": "the share of its energy that the projectile takes away, in %", "methods_and_checks": ["Each value is from one trajectory of a neutral atom into a slab at rest, by Born–Oppenheimer dynamics in VASP in the functional that is named. It hasn't been checked against measurements. The periodic cells are small, which can change what leaves and the damage. Such cells were tested against much larger ones with Ar, on a learned potential. Where either cell lost an atom off its top, both lost as many in about 70%. The counts of broken bonds differed by 28% of their mean. Bonds are judged by distance."], "members": [{"member": "a point 0.1 Å from the highest Si atom", "note": "In r²SCAN: The Ar is reflected, and keeps 1.14 eV (1.5% of its energy). Nothing else leaves within 456 fs. Once relaxed, atoms of the slab that have moved by over 1 Å: 8 Si (the deepest began 8.3 Å beneath the host's top), of which 2 took a like atom's place. The furthest move is 5.48 Å. Bonds between its remaining atoms that are broken: 15 Si–Si. New ones: 26 Si–Si (2.26 to 2.76 Å). Its own record lists a doubt.", "r²SCAN": 1.5}, {"member": "a point 0.1 Å from the middle of the widest gap between the top atoms", "note": "In r²SCAN: The Ar is reflected, and keeps 0.89 eV (1.2% of its energy). Knocked out through the back: Si. The impact reaches the slab's back, so the slab wasn't relaxed. Its own record lists a doubt.", "r²SCAN": 1.2}, {"member": "point 1 of an evenly scattered sequence", "note": "In r²SCAN: The Ar is reflected, and keeps 2.28 eV (3.0% of its energy). Nothing else leaves within 579 fs. Once relaxed, atoms of the slab that have moved by over 1 Å: 23 Si (the deepest began 8.2 Å beneath the host's top), of which 8 took a like atom's place. The furthest move is 6.99 Å. Bonds between its remaining atoms that are broken: 29 Si–Si. New ones: 43 Si–Si (2.32 to 2.77 Å). Its own record lists a doubt.", "r²SCAN": 3.0}]}, {"quantity": "the projectile's greatest depth beneath the host's highest atom, in Å", "methods_and_checks": ["Each value is from one trajectory of a neutral atom into a slab at rest, by Born–Oppenheimer dynamics in VASP in the functional that is named. It hasn't been checked against measurements."], "members": [{"member": "a point 0.1 Å from the highest Si atom", "note": "Its own record lists a doubt.", "r²SCAN": 0.78}, {"member": "a point 0.1 Å from the middle of the widest gap between the top atoms", "note": "Its own record lists a doubt.", "r²SCAN": 4.2}, {"member": "point 1 of an evenly scattered sequence", "note": "Its own record lists a doubt.", "r²SCAN": 5.0}]}, {"quantity": "the greatest kinetic energy of any of the slab's atoms, in eV", "methods_and_checks": ["Each value is from one trajectory of a neutral atom into a slab at rest, by Born–Oppenheimer dynamics in VASP in the functional that is named. It hasn't been checked against measurements."], "members": [{"member": "a point 0.1 Å from the highest Si atom", "note": "Its own record lists a doubt.", "r²SCAN": 65.89}, {"member": "a point 0.1 Å from the middle of the widest gap between the top atoms", "note": "Its own record lists a doubt.", "r²SCAN": 61.0}, {"member": "point 1 of an evenly scattered sequence", "note": "Its own record lists a doubt.", "r²SCAN": 20.29}]}, {"quantity": "the potential energy at the step with the greatest force on the projectile, in eV", "methods_and_checks": ["Single points in VASP on structures from one r²SCAN trajectory for each member, counted from the slab at rest and the projectile far away. All the methods share those structures, and what an impact leaves is partly chance, so their agreement doesn't make a jump between members a trend. No such energy has been checked against a measurement."], "members": [{"member": "a point 0.1 Å from the highest Si atom", "note": "Its own record lists a doubt.", "r²SCAN": 29.7, "r²SCAN+rVV10": 29.57, "PBEsol": 29.0, "RPBE": 30.29}, {"member": "a point 0.1 Å from the middle of the widest gap between the top atoms", "note": "Its own record lists a doubt.", "r²SCAN": 34.15, "r²SCAN+rVV10": 33.96, "PBEsol": 32.82, "RPBE": 34.6}, {"member": "point 1 of an evenly scattered sequence", "note": "Its own record lists a doubt.", "r²SCAN": 21.35, "r²SCAN+rVV10": 21.18, "PBEsol": 20.32, "RPBE": 21.83}], "agreement": {"margin": 0.2, "all methods": {"on_each_member's_sign": {"agree": 3, "disagree": 0}, "on_each_pair's_order": {"agree": 3, "disagree": 0}}, "r²SCAN+rVV10 against r²SCAN": {"on_each_member's_sign": {"agree": 3, "disagree": 0}, "on_each_pair's_order": {"agree": 3, "disagree": 0}, "mean_difference": -0.163, "mean_absolute_difference_as_percent_of_the_mean_size": 0.6, "mean_absolute_difference_in_changes_between_members_as_percent_of_their_mean_size": 0.5}, "PBEsol against r²SCAN": {"on_each_member's_sign": {"agree": 3, "disagree": 0}, "on_each_pair's_order": {"agree": 3, "disagree": 0}, "mean_difference": -1.02, "mean_absolute_difference_as_percent_of_the_mean_size": 3.6, "mean_absolute_difference_in_changes_between_members_as_percent_of_their_mean_size": 4.9}, "RPBE against r²SCAN": {"on_each_member's_sign": {"agree": 3, "disagree": 0}, "on_each_pair's_order": {"agree": 3, "disagree": 0}, "mean_difference": 0.507, "mean_absolute_difference_as_percent_of_the_mean_size": 1.8, "mean_absolute_difference_in_changes_between_members_as_percent_of_their_mean_size": 1.1}}}, {"quantity": "the lasting energy of the relaxed slab and of all that left it, in eV", "methods_and_checks": ["Single points in VASP on structures from one r²SCAN trajectory for each member, counted from the slab at rest and the projectile far away. All the methods share those structures, and what an impact leaves is partly chance, so their agreement doesn't make a jump between members a trend. No such energy has been checked against a measurement. The periodic cells are small, which can change what leaves and the damage. Such cells were tested against much larger ones with Ar, on a learned potential. Where either cell lost an atom off its top, both lost as many in about 70%. The counts of broken bonds differed by 28% of their mean. Bonds are judged by distance."], "members": [{"member": "a point 0.1 Å from the highest Si atom", "note": "One k-point couples the damage to its periodic images, so each method's value includes +1.90 eV, by which a shifted 2×2 mesh changes r²SCAN's on the same structures. Its own record lists a doubt.", "r²SCAN": 10.95, "r²SCAN+rVV10": 10.7, "PBEsol": 8.06, "RPBE": 9.9}, {"member": "a point 0.1 Å from the middle of the widest gap between the top atoms", "note": "The impact reaches the slab's back, so the slab wasn't relaxed. Its own record lists a doubt."}, {"member": "point 1 of an evenly scattered sequence", "note": "One k-point couples the damage to its periodic images, so each method's value includes +1.95 eV, by which a shifted 2×2 mesh changes r²SCAN's on the same structures. Its own record lists a doubt.", "r²SCAN": 12.78, "r²SCAN+rVV10": 12.64, "PBEsol": 9.69, "RPBE": 11.1}], "agreement": {"margin": 0.3, "all methods": {"on_each_member's_sign": {"agree": 2, "disagree": 0}, "on_each_pair's_order": {"agree": 1, "disagree": 0}}, "r²SCAN+rVV10 against r²SCAN": {"on_each_member's_sign": {"agree": 2, "disagree": 0}, "on_each_pair's_order": {"agree": 1, "disagree": 0}, "mean_difference": -0.195, "mean_absolute_difference_as_percent_of_the_mean_size": 1.6, "mean_absolute_difference_in_changes_between_members_as_percent_of_their_mean_size": 6.0}, "PBEsol against r²SCAN": {"on_each_member's_sign": {"agree": 2, "disagree": 0}, "on_each_pair's_order": {"agree": 1, "disagree": 0}, "mean_difference": -2.99, "mean_absolute_difference_as_percent_of_the_mean_size": 25.2, "mean_absolute_difference_in_changes_between_members_as_percent_of_their_mean_size": 10.9}, "RPBE against r²SCAN": {"on_each_member's_sign": {"agree": 2, "disagree": 0}, "on_each_pair's_order": {"agree": 1, "disagree": 0}, "mean_difference": -1.36, "mean_absolute_difference_as_percent_of_the_mean_size": 11.5, "mean_absolute_difference_in_changes_between_members_as_percent_of_their_mean_size": 34.4}}}]}